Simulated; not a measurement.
{"material": "Pnma GeS(100) on P6₃/mmc CuAlO₂(10-10)", "family": "junctions of semiconductors and insulators", "design": {"substrate": "CuAlO2 P6_3/mmc", "film": "GeS", "fit": 1}, "method": "One abrupt interface between two stoichiometric slabs in vacuum, at 0 K, with the film strained to the substrate. Indices are on the axes of each space group's standard setting. Each crystal was relaxed beforehand in r²SCAN+rVV10 in VASP. The learned potential PET-MAD ranked its faces and endings, and with D3 chose the arrangement, and but for magnetic metals and some other magnets set the film's thinning and inner displacements and each slab's far face, which DFT holds as they are. r²SCAN+rVV10 in our DFT code (PAW, 480 eV, dipole correction) relaxed up to 6 Å on each side of the interface, and the same atoms of each slab alone, for up to three pairs of endings. The values are those of the pair with the highest work of separation less the cost of its two cuts, which is the potential's less what the bare slabs gain in DFT. Band edges are those of the unstrained bulk crystals in HSE06, plus any spin–orbit shift from r²SCAN in VASP, lined up by the atoms' potentials in each slab's middle, and followed to the interface along any field there.", "check_against_measurements": {"summary": "The valence offsets were compared with published measurements on 103 pairs, whatever face was measured, and the conduction offsets on 40, many of them derived from measured gaps. They were 0.91 and 0.93 eV off (root mean square). Half of the valence offsets were within 0.38 eV, but 19 missed by over 1 eV, and the worst by 3.9 eV. Sorted afterwards, those with a face that is said to be made neutral by a partly filled plane, or with a warning of a field, did no better than predicting no change, and those with a gap of over 6 eV were about 1.2 eV off. The work and the dipole are unchecked. About a fifth of the library was added after this comparison: most of its magnets, ordered alloys and semimetals, every crystal of over 24 atoms, and those with Pr, Nd or a noble gas.", "properties": {"valence offset": {"bar": "missed, with a mean error in a change of 0.92 eV, against a bar of 0.35 and 1.76 for predicting no change", "least_change_taken_as_resolved": "0.95 eV"}, "conduction offset": {"bar": "missed, with a mean error in a change of 0.70 eV, against a bar of 0.35 and 1.42 for predicting no change", "least_change_taken_as_resolved": "0.95 eV"}}}, "warnings": ["Nothing tests how far the two crystals would react in time, or whether this interface could be grown. Other faces, endings or oxygen contents can give very different values."], "substrate": {"formula": "CuAlO2", "space_group": "P6_3/mmc", "lattice_lengths_A": [2.834, 2.834, 11.297], "face": "(10-10)", "cells_in_the_ending": 1, "outer_planes_before_relaxing": "CuO₂, Al₂ at 0.8 Å, CuO₂ at 1.6 Å, CuO₂ at 2.5 Å", "on_the_relaxed_bare_face": "each element's outermost atom lies at a depth of 0.0 Å for Cu, 0.0 Å for O and 0.8 Å for Al", "hse06_gap_eV": 3.5, "r2scan_rvv10_gap_without_spin_orbit_coupling_eV": 2.26, "spin_orbit_coupling_included": true, "bare_ionisation_energy_eV": 6.17, "bare_electron_affinity_eV": 2.67}, "film": {"formula": "GeS", "space_group": "Pnma", "lattice_lengths_A": [10.519, 3.602, 4.409], "face": "(100)", "cells_in_the_ending": 1, "outer_planes_before_relaxing": "GeS, GeS at 2.5 Å", "on_the_relaxed_bare_face": "each element's outermost atom lies at a depth of 0.0 Å for Ge and 0.3 Å for S", "note": "The lattice lengths are the unstrained crystal's, and the bare levels the strained film's.", "hse06_gap_eV": 1.69, "r2scan_rvv10_gap_without_spin_orbit_coupling_eV": 1.3, "spin_orbit_coupling_included": true, "bare_ionisation_energy_eV": 5.19, "bare_electron_affinity_eV": 3.5}, "fit": "4 cells of GeS(100) on 2 of CuAlO₂(10-10), with [01-1] along [1-210], in 64.0 Å² and 208 atoms; the film is strained by +3.1% and −2.3% in the plane and +0.4% along its normal", "values": {"valence_offset_eV": 1.1, "conduction_offset_eV": -0.71, "work_of_separation_J_per_m2": 0.42, "shortest_distance_across_A": 2.75, "interface_dipole_eV": 0.12, "alignment": "straddling (type I), with the lower conduction edge in GeS and the higher valence edge in GeS"}, "standard_errors": {}, "definitions": {"valence_offset_eV": "The film's valence edge less the substrate's.", "conduction_offset_eV": "The film's conduction edge less the substrate's.", "work_of_separation_J_per_m2": "The energy to part the interface into two relaxed slabs, with the film still strained.", "shortest_distance_across_A": "The shortest distance between an atom of the substrate and one of the film.", "interface_dipole_eV": "How far joining raises the film's levels against the substrate's, from where a common vacuum level puts them."}, "search": ["the learned potential PET-MAD, with D3's dispersion, relaxed 32 placings, and has a work of separation of 0.41 J/m² for this one", "CuAlO₂ ends, before relaxing and in one cell of its face, in CuO₂, Al₂ at 0.8 Å, CuO₂ at 1.6 Å, CuO₂ at 2.5 Å", "GeS ends, before relaxing and in one cell of its face, in GeS, GeS at 2.5 Å"], "other_endings": [], "bonding": "shortest distance across 2.75 Å (Ge–Cu, the film's atom first); contacts within 1.17 times their covalent radii and 0.7 Å of both atoms' shortest: Ge–Cu 3.1 per nm² at 2.75–2.87 Å", "structure": {"cell_A": [[-5.667, 0.0, 0.0], [-2.834, -11.297, 0.0], [0.0, 0.0, 60.48]], "symbols": "Cu O O Al Al Cu O O Cu O O Al Al Cu O O Cu O O Al Al Cu O O Cu O O Al Al Cu O O Cu O O Al Al Cu O O Cu O O Al Al Cu O O Cu O O Al Al Cu O O Cu O O Al Al Cu O O Cu O O Al Al Cu O O Cu O O Al Al Cu O O Cu O O Al Al Cu O O Cu O O Al Al Cu O O Cu O O Al Al Cu O O Cu O O Al Al Cu O O Cu O O Al Al Cu O O Cu O O Al Al Cu O O Ge S S Ge Ge S S Ge Ge S S Ge Ge S S Ge Ge S S Ge Ge S S Ge Ge S S Ge Ge S S Ge Ge S S Ge Ge S S Ge Ge S S Ge Ge S S Ge Ge S S Ge Ge S S Ge Ge S S Ge Ge S S Ge Ge S S Ge Ge S S Ge Ge S S Ge Ge S S Ge", "substrate_atoms": 128, "positions_from_the_learned_potential_A": [[-5.67, -8.48, 7.55], [-5.67, -10.34, 7.58], [-5.67, -6.62, 7.58], [-4.25, -11.09, 8.4], [-4.25, -5.86, 8.4], [-2.84, -2.83, 9.21], [-2.83, -0.95, 9.11], [-2.84, -4.7, 9.11], [-4.25, -8.48, 10.09], [-4.25, -10.33, 10.09], [-4.25, -6.62, 10.09], [-2.83, -0.02, 10.85], [-5.67, -5.63, 10.85], [-4.25, -2.83, 11.65], [-4.25, -0.98, 11.66], [-4.25, -4.67, 11.66], [-5.67, -8.47, 12.49], [-5.67, -10.34, 12.49], [-5.67, -6.61, 12.49], [-1.42, 0.0, 13.31], [-4.25, -5.65, 13.31], [-2.83, -2.82, 14.13], [-2.83, -0.96, 14.13], [-2.83, -4.69, 14.13], [-4.25, -8.47, 14.95], [-4.25, -10.33, 14.95], [-4.25, -6.61, 14.95], [-2.83, 0.0, 15.76], [-5.67, -5.65, 15.76], [-4.25, -2.82, 16.58], [-4.25, -0.96, 16.58], [-4.25, -4.69, 16.58], [-5.67, -8.47, 17.4], [-5.67, -10.33, 17.4], [-5.67, -6.61, 17.4], [-1.42, 0.0, 18.22], [-4.25, -5.65, 18.22], [-2.83, -2.82, 19.04], [-2.83, -0.96, 19.04], [-2.83, -4.69, 19.04], [-4.25, -8.47, 19.85], [-4.25, -10.33, 19.85], [-4.25, -6.61, 19.85], [-2.83, 0.0, 20.67], [-5.67, -5.65, 20.67], [-4.25, -2.82, 21.49], [-4.25, -0.96, 21.49], [-4.25, -4.69, 21.49], [-5.67, -8.47, 22.34], [-5.66, -10.32, 22.33], [-5.67, -6.62, 22.33], [-4.24, -11.27, 23.13], [-4.26, -5.67, 23.13], [-2.83, -2.82, 23.89], [-2.82, -0.97, 23.9], [-2.84, -4.68, 23.9], [-4.25, -8.47, 24.8], [-4.24, -10.34, 24.86], [-4.26, -6.59, 24.88], [-2.8, -0.19, 25.58], [-5.69, -5.44, 25.58], [-4.23, -2.82, 26.47], [-4.22, -0.97, 26.37], [-4.27, -4.67, 26.38], [-2.83, -8.48, 7.55], [-2.83, -10.34, 7.58], [-2.84, -6.62, 7.58], [-7.08, -11.09, 8.4], [-7.09, -5.86, 8.4], [-5.67, -2.83, 9.21], [-5.67, -0.95, 9.11], [-5.67, -4.7, 9.11], [-7.08, -8.48, 10.09], [-7.08, -10.33, 10.09], [-7.08, -6.62, 10.09], [-5.67, -0.02, 10.85], [-2.83, -5.63, 10.85], [-1.42, -2.83, 11.65], [-1.42, -0.98, 11.66], [-1.42, -4.67, 11.66], [-2.83, -8.47, 12.49], [-2.83, -10.34, 12.49], [-2.83, -6.61, 12.49], [-4.25, 0.0, 13.31], [-7.08, -5.65, 13.31], [-5.67, -2.82, 14.13], [-5.67, -0.96, 14.13], [-5.67, -4.69, 14.13], [-7.08, -8.47, 14.95], [-7.08, -10.33, 14.95], [-7.08, -6.61, 14.95], [-5.67, 0.0, 15.76], [-2.83, -5.65, 15.76], [-1.42, -2.82, 16.58], [-1.42, -0.96, 16.58], [-1.42, -4.69, 16.58], [-2.83, -8.47, 17.4], [-2.83, -10.33, 17.4], [-2.83, -6.61, 17.4], [-4.25, 0.0, 18.22], [-7.08, -5.65, 18.22], [-5.67, -2.82, 19.04], [-5.67, -0.96, 19.04], [-5.67, -4.69, 19.04], [-7.08, -8.47, 19.85], [-7.08, -10.33, 19.85], [-7.08, -6.61, 19.85], [-5.67, 0.0, 20.67], [-2.83, -5.65, 20.67], [-1.42, -2.82, 21.49], [-1.41, -0.95, 21.49], [-1.42, -4.69, 21.49], [-2.83, -8.47, 22.34], [-2.83, -10.32, 22.32], [-2.84, -6.62, 22.33], [-7.07, -11.27, 23.13], [-1.42, -5.67, 23.13], [-5.66, -2.82, 23.88], [-5.66, -0.96, 23.9], [-5.68, -4.67, 23.9], [-7.08, -8.47, 24.8], [-7.07, -10.34, 24.87], [-7.1, -6.59, 24.88], [-5.65, -0.18, 25.57], [-2.86, -5.45, 25.57], [-1.46, -2.8, 26.62], [-1.38, -0.93, 26.41], [-1.45, -4.67, 26.4], [-3.75, -5.76, 52.93], [-6.1, -5.33, 52.6], [-3.27, -5.34, 50.59], [-3.06, -2.94, 50.28], [-4.66, -6.53, 47.54], [-4.45, -4.13, 47.25], [-1.62, -4.12, 45.19], [-3.96, -3.7, 44.89], [-3.81, -5.82, 42.26], [-6.15, -5.39, 41.96], [-3.32, -5.39, 39.91], [-3.11, -2.99, 39.6], [-4.66, -6.53, 36.98], [-4.45, -4.13, 36.68], [-1.62, -4.12, 34.62], [-3.96, -3.7, 34.33], [-3.71, -5.78, 31.61], [-6.05, -5.34, 31.36], [-3.17, -5.35, 29.28], [-3.04, -2.98, 28.92], [-7.3, -8.59, 52.93], [-3.97, -8.15, 52.6], [-6.81, -8.16, 50.59], [-6.6, -5.77, 50.28], [-2.54, -9.35, 47.54], [-2.32, -6.95, 47.25], [-5.16, -6.95, 45.19], [-1.83, -6.52, 44.89], [-7.35, -8.64, 42.26], [-4.03, -8.22, 41.96], [-6.86, -8.21, 39.91], [-6.65, -5.81, 39.6], [-2.54, -9.35, 36.98], [-2.32, -6.95, 36.68], [-5.16, -6.95, 34.62], [-1.83, -6.52, 34.33], [-7.37, -8.63, 31.58], [-4.02, -8.17, 31.25], [-6.86, -8.19, 29.24], [-6.49, -5.77, 29.02], [-2.34, -0.11, 52.93], [-7.51, -10.98, 52.6], [-4.69, -10.98, 50.59], [-4.48, -8.59, 50.28], [-3.25, -0.88, 47.54], [-5.87, -9.78, 47.25], [-3.04, -9.77, 45.19], [-5.38, -9.35, 44.89], [-2.4, -0.17, 42.26], [-7.57, -11.04, 41.96], [-4.74, -11.04, 39.91], [-4.52, -8.64, 39.6], [-3.25, -0.88, 36.98], [-5.87, -9.78, 36.68], [-3.04, -9.77, 34.62], [-5.38, -9.35, 34.33], [-2.45, -0.13, 31.63], [-7.63, -11.03, 31.33], [-4.83, -11.02, 29.31], [-4.54, -8.64, 28.93], [-5.88, -2.94, 52.93], [-2.55, -2.5, 52.6], [-5.4, -2.51, 50.59], [-5.19, -0.12, 50.28], [-1.12, -3.71, 47.54], [-0.91, -1.31, 47.25], [-3.75, -1.3, 45.19], [-0.42, -0.88, 44.89], [-5.94, -2.99, 42.26], [-2.61, -2.57, 41.96], [-5.45, -2.56, 39.91], [-5.23, -0.17, 39.6], [-1.12, -3.71, 36.98], [-0.91, -1.31, 36.68], [-3.75, -1.3, 34.62], [-0.42, -0.88, 34.33], [-5.89, -2.92, 31.58], [-2.58, -2.53, 31.28], [-5.41, -2.54, 29.2], [-5.29, -0.1, 28.97]], "relaxed_positions_A": [[-5.67, -8.48, 7.55], [-5.67, -10.34, 7.58], [-5.67, -6.62, 7.58], [-4.25, -11.09, 8.4], [-4.25, -5.86, 8.4], [-2.84, -2.83, 9.21], [-2.83, -0.95, 9.11], [-2.84, -4.7, 9.11], [-4.25, -8.48, 10.09], [-4.25, -10.33, 10.09], [-4.25, -6.62, 10.09], [-2.83, -0.02, 10.85], [-5.67, -5.63, 10.85], [-4.25, -2.83, 11.65], [-4.25, -0.98, 11.66], [-4.25, -4.67, 11.66], [-5.67, -8.47, 12.49], [-5.67, -10.34, 12.49], [-5.67, -6.61, 12.49], [-1.42, 0.0, 13.31], [-4.25, -5.65, 13.31], [-2.83, -2.82, 14.13], [-2.83, -0.96, 14.13], [-2.83, -4.69, 14.13], [-4.25, -8.47, 14.95], [-4.25, -10.33, 14.95], [-4.25, -6.61, 14.95], [-2.83, 0.0, 15.76], [-5.67, -5.65, 15.76], [-4.25, -2.82, 16.58], [-4.25, -0.96, 16.58], [-4.25, -4.69, 16.58], [-5.67, -8.47, 17.4], [-5.67, -10.33, 17.4], [-5.67, -6.61, 17.4], [-1.42, 0.0, 18.22], [-4.25, -5.65, 18.22], [-2.83, -2.82, 19.04], [-2.83, -0.96, 19.04], [-2.83, -4.69, 19.04], [-4.25, -8.47, 19.85], [-4.25, -10.33, 19.85], [-4.25, -6.61, 19.85], [-2.83, 0.0, 20.67], [-5.67, -5.65, 20.67], [-4.25, -2.82, 21.49], [-4.25, -0.96, 21.49], [-4.25, -4.69, 21.49], [-5.67, -8.47, 22.33], [-5.66, -10.32, 22.32], [-5.67, -6.62, 22.32], [-4.24, -11.27, 23.13], [-4.26, -5.67, 23.13], [-2.83, -2.82, 23.89], [-2.82, -0.96, 23.9], [-2.84, -4.68, 23.89], [-4.25, -8.47, 24.77], [-4.24, -10.34, 24.85], [-4.26, -6.6, 24.86], [-2.8, -0.19, 25.57], [-5.69, -5.45, 25.57], [-4.24, -2.82, 26.43], [-4.22, -0.97, 26.36], [-4.27, -4.68, 26.36], [-2.83, -8.48, 7.55], [-2.83, -10.34, 7.58], [-2.84, -6.62, 7.58], [-7.08, -11.09, 8.4], [-7.09, -5.86, 8.4], [-5.67, -2.83, 9.21], [-5.67, -0.95, 9.11], [-5.67, -4.7, 9.11], [-7.08, -8.48, 10.09], [-7.08, -10.33, 10.09], [-7.08, -6.62, 10.09], [-5.67, -0.02, 10.85], [-2.83, -5.63, 10.85], [-1.42, -2.83, 11.65], [-1.42, -0.98, 11.66], [-1.42, -4.67, 11.66], [-2.83, -8.47, 12.49], [-2.83, -10.34, 12.49], [-2.83, -6.61, 12.49], [-4.25, 0.0, 13.31], [-7.08, -5.65, 13.31], [-5.67, -2.82, 14.13], [-5.67, -0.96, 14.13], [-5.67, -4.69, 14.13], [-7.08, -8.47, 14.95], [-7.08, -10.33, 14.95], [-7.08, -6.61, 14.95], [-5.67, 0.0, 15.76], [-2.83, -5.65, 15.76], [-1.42, -2.82, 16.58], [-1.42, -0.96, 16.58], [-1.42, -4.69, 16.58], [-2.83, -8.47, 17.4], [-2.83, -10.33, 17.4], [-2.83, -6.61, 17.4], [-4.25, 0.0, 18.22], [-7.08, -5.65, 18.22], [-5.67, -2.82, 19.04], [-5.67, -0.96, 19.04], [-5.67, -4.69, 19.04], [-7.08, -8.47, 19.85], [-7.08, -10.33, 19.85], [-7.08, -6.61, 19.85], [-5.67, 0.0, 20.67], [-2.83, -5.65, 20.67], [-1.42, -2.82, 21.49], [-1.41, -0.95, 21.49], [-1.42, -4.69, 21.49], [-2.83, -8.47, 22.32], [-2.83, -10.32, 22.32], [-2.84, -6.62, 22.32], [-7.07, -11.27, 23.13], [-1.43, -5.67, 23.13], [-5.67, -2.82, 23.89], [-5.65, -0.96, 23.89], [-5.68, -4.68, 23.89], [-7.08, -8.47, 24.77], [-7.07, -10.34, 24.86], [-7.1, -6.6, 24.86], [-5.64, -0.18, 25.56], [-2.86, -5.45, 25.56], [-1.44, -2.81, 26.54], [-1.38, -0.94, 26.39], [-1.45, -4.68, 26.38], [-3.7, -5.71, 52.85], [-6.04, -5.28, 52.53], [-3.21, -5.29, 50.52], [-3.0, -2.89, 50.21], [-4.61, -6.48, 47.47], [-4.39, -4.08, 47.18], [-1.56, -4.07, 45.11], [-3.9, -3.65, 44.82], [-3.75, -5.77, 42.19], [-6.09, -5.34, 41.89], [-3.26, -5.34, 39.83], [-3.05, -2.94, 39.53], [-4.61, -6.48, 36.91], [-4.39, -4.08, 36.61], [-1.56, -4.07, 34.55], [-3.9, -3.65, 34.26], [-3.71, -5.78, 31.59], [-6.05, -5.33, 31.36], [-3.18, -5.35, 29.25], [-3.06, -2.98, 28.9], [-7.24, -8.54, 52.85], [-3.91, -8.1, 52.53], [-6.76, -8.11, 50.52], [-6.55, -5.72, 50.21], [-2.48, -9.3, 47.47], [-2.27, -6.91, 47.18], [-5.1, -6.9, 45.11], [-1.77, -6.47, 44.82], [-7.3, -8.59, 42.19], [-3.97, -8.17, 41.89], [-6.8, -8.16, 39.83], [-6.59, -5.77, 39.53], [-2.48, -9.3, 36.91], [-2.27, -6.91, 36.61], [-5.1, -6.9, 34.55], [-1.77, -6.47, 34.26], [-7.37, -8.66, 31.58], [-4.02, -8.16, 31.24], [-6.86, -8.19, 29.23], [-6.51, -5.79, 29.02], [-2.28, -0.06, 52.85], [-7.45, -10.93, 52.53], [-4.63, -10.93, 50.52], [-4.42, -8.54, 50.21], [-3.19, -0.83, 47.47], [-5.81, -9.73, 47.18], [-2.98, -9.72, 45.11], [-5.32, -9.3, 44.82], [-2.34, -0.12, 42.19], [-7.51, -10.99, 41.89], [-4.68, -10.99, 39.83], [-4.47, -8.59, 39.53], [-3.19, -0.83, 36.91], [-5.81, -9.73, 36.61], [-2.98, -9.72, 34.55], [-5.32, -9.3, 34.26], [-2.47, -0.16, 31.65], [-7.66, -11.05, 31.34], [-4.85, -11.02, 29.31], [-4.56, -8.67, 28.93], [-5.82, -2.89, 52.85], [-2.5, -2.45, 52.53], [-5.34, -2.46, 50.52], [-5.13, -0.07, 50.21], [-1.06, -3.66, 47.47], [-0.85, -1.26, 47.18], [-3.69, -1.25, 45.11], [-0.36, -0.83, 44.82], [-5.88, -2.94, 42.19], [-2.55, -2.52, 41.89], [-5.39, -2.51, 39.83], [-5.17, -0.12, 39.53], [-1.06, -3.66, 36.91], [-0.85, -1.26, 36.61], [-3.69, -1.25, 34.55], [-0.36, -0.83, 34.26], [-5.9, -2.93, 31.58], [-2.59, -2.54, 31.29], [-5.43, -2.53, 29.19], [-5.32, -0.12, 28.98]], "largest_force_eV_per_A": 0.015}, "run_times": ["structure search with the learned potential PET-MAD and D3 (208 atoms): 424 s on 16 vCPUs (Intel Xeon).", "r²SCAN+rVV10 potentials and edges of a bulk crystal in our DFT code, 2 runs (8 atoms): 6 s each on 16 vCPUs (Intel Xeon).", "HSE06 band edges of a bulk crystal in our DFT code, 2 runs (8 atoms): 6 to 10 s each on 16 vCPUs (AMD EPYC, Intel Xeon).", "r²SCAN+rVV10 relaxation of a slab in our DFT code, 3 runs (80 to 208 atoms): 94 to 1,212 s each on 16 vCPUs (Intel Xeon).", "r²SCAN+rVV10 single point of a slab in our DFT code, 3 runs (80 to 208 atoms): 78 to 397 s each on 16 vCPUs (Intel Xeon)."]}